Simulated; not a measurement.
{"series": "Diffusion of Nb in place of Al, with one Al vacancy, along grain boundaries of RhAl (CsCl type)", "what_changes": "the boundary", "about": "These values are gathered from the members' own records, and the series may have further members that aren't given here. A pair of members is compared in the methods that have both. The methods disagree on it if two put it in opposite orders, each by more than any stated margin, and it's otherwise too close to tell if one is within that margin. Signs are counted likewise. A percentage is null where the mean size is within the margin. Agreement between methods doesn't show that they're right.", "quantities": [{"quantity": "migration barrier in the easiest direction, in eV", "methods_and_checks": ["r²SCAN forms and saddles in the DFT code, from a learned potential's search, with the other methods as single points on those structures, scaled to their own lattices. They're at 0 K, with one defect in a small periodic cell. Each migration barrier counts from the lowest state in its own cell, so a boundary that binds the mover can have a higher one than the crystal and still carry more. A migration barrier leaves out the cost of forming the defect. Antisites weren't sought beside a guest, while one of the host's own defects stands for any small group that was found with that atom less or more. Too few measurements could be compared to pass or fail our migration barriers in conducting compounds. The mean error of r²SCAN was 1.56 eV for 3 loosely measured activation energies of guests in films of TiN (205% of their size, with all of ours too high). Such measurements disagree widely, and a film may have open gaps between its grains."], "members": [{"member": "Σ3 (112)[1-10] symmetric tilt boundary", "r²SCAN": 2.54, "PBEsol": 2.5, "RPBE": 2.25}, {"member": "Σ5 (310)[001] symmetric tilt boundary", "r²SCAN": 2.31, "PBEsol": 2.28, "RPBE": 2.05}, {"member": "Σ3 (111)[1-10] symmetric tilt boundary", "r²SCAN": 3.05, "PBEsol": 3.11, "RPBE": 2.69}], "agreement": {"margin": 0.05, "all methods": {"on_each_member's_sign": {"agree": 3, "disagree": 0}, "on_each_pair's_order": {"agree": 3, "disagree": 0}}, "PBEsol against r²SCAN": {"on_each_member's_sign": {"agree": 3, "disagree": 0}, "on_each_pair's_order": {"agree": 3, "disagree": 0}, "mean_difference": -0.00333, "mean_absolute_difference_as_percent_of_the_mean_size": 1.6, "mean_absolute_difference_in_changes_between_members_as_percent_of_their_mean_size": 13.5}, "RPBE against r²SCAN": {"on_each_member's_sign": {"agree": 3, "disagree": 0}, "on_each_pair's_order": {"agree": 3, "disagree": 0}, "mean_difference": -0.303, "mean_absolute_difference_as_percent_of_the_mean_size": 11.5, "mean_absolute_difference_in_changes_between_members_as_percent_of_their_mean_size": 13.5}}}, {"quantity": "segregation energy of the lowest state, in eV (negative where it's bound)", "methods_and_checks": ["r²SCAN forms and saddles in the DFT code, from a learned potential's search, with the other methods as single points on those structures, scaled to their own lattices. They're at 0 K, with one defect in a small periodic cell. Each migration barrier counts from the lowest state in its own cell, so a boundary that binds the mover can have a higher one than the crystal and still carry more. A migration barrier leaves out the cost of forming the defect. Antisites weren't sought beside a guest, while one of the host's own defects stands for any small group that was found with that atom less or more. Too few measurements could be compared to pass or fail our migration barriers in conducting compounds. The mean error of r²SCAN was 1.56 eV for 3 loosely measured activation energies of guests in films of TiN (205% of their size, with all of ours too high). Such measurements disagree widely, and a film may have open gaps between its grains. "], "members": [{"member": "Σ3 (112)[1-10] symmetric tilt boundary", "r²SCAN": -0.57, "PBEsol": -0.52, "RPBE": -0.44}, {"member": "Σ5 (310)[001] symmetric tilt boundary", "r²SCAN": -1.64, "PBEsol": -1.58, "RPBE": -1.35}, {"member": "Σ3 (111)[1-10] symmetric tilt boundary", "r²SCAN": -1.68, "PBEsol": -1.77, "RPBE": -1.43}], "agreement": {"margin": 0.05, "all methods": {"on_each_member's_sign": {"agree": 3, "disagree": 0}, "on_each_pair's_order": {"agree": 2, "disagree": 0, "too_close_to_tell": 1}}, "PBEsol against r²SCAN": {"on_each_member's_sign": {"agree": 3, "disagree": 0}, "on_each_pair's_order": {"agree": 2, "disagree": 0, "too_close_to_tell": 1}, "mean_difference": 0.00667, "mean_absolute_difference_as_percent_of_the_mean_size": 5.1, "mean_absolute_difference_in_changes_between_members_as_percent_of_their_mean_size": 13.5}, "RPBE against r²SCAN": {"on_each_member's_sign": {"agree": 3, "disagree": 0}, "on_each_pair's_order": {"agree": 2, "disagree": 0, "too_close_to_tell": 1}, "mean_difference": 0.223, "mean_absolute_difference_as_percent_of_the_mean_size": 17.2, "mean_absolute_difference_in_changes_between_members_as_percent_of_their_mean_size": 14.4}}}, {"quantity": "migration barrier in the easiest direction less the perfect crystal's, in eV", "methods_and_checks": ["r²SCAN forms and saddles in the DFT code, from a learned potential's search, with the other methods as single points on those structures, scaled to their own lattices. They're at 0 K, with one defect in a small periodic cell. Each migration barrier counts from the lowest state in its own cell, so a boundary that binds the mover can have a higher one than the crystal and still carry more. A migration barrier leaves out the cost of forming the defect. Antisites weren't sought beside a guest, while one of the host's own defects stands for any small group that was found with that atom less or more. Too few measurements could be compared to pass or fail our migration barriers in conducting compounds. The mean error of r²SCAN was 1.56 eV for 3 loosely measured activation energies of guests in films of TiN (205% of their size, with all of ours too high). Such measurements disagree widely, and a film may have open gaps between its grains."], "members": [{"member": "Σ3 (112)[1-10] symmetric tilt boundary", "r²SCAN": -0.6, "PBEsol": -0.59, "RPBE": -0.59}, {"member": "Σ5 (310)[001] symmetric tilt boundary", "r²SCAN": -0.83, "PBEsol": -0.8, "RPBE": -0.79}, {"member": "Σ3 (111)[1-10] symmetric tilt boundary", "r²SCAN": -0.09, "PBEsol": 0.03, "RPBE": -0.15}], "agreement": {"margin": 0.05, "all methods": {"on_each_member's_sign": {"agree": 2, "disagree": 0, "too_close_to_tell": 1}, "on_each_pair's_order": {"agree": 3, "disagree": 0}}, "PBEsol against r²SCAN": {"on_each_member's_sign": {"agree": 2, "disagree": 0, "too_close_to_tell": 1}, "on_each_pair's_order": {"agree": 3, "disagree": 0}, "mean_difference": 0.0533, "mean_absolute_difference_as_percent_of_the_mean_size": 10.5, "mean_absolute_difference_in_changes_between_members_as_percent_of_their_mean_size": 14.9}, "RPBE against r²SCAN": {"on_each_member's_sign": {"agree": 3, "disagree": 0}, "on_each_pair's_order": {"agree": 3, "disagree": 0}, "mean_difference": -0.00333, "mean_absolute_difference_as_percent_of_the_mean_size": 7.2, "mean_absolute_difference_in_changes_between_members_as_percent_of_their_mean_size": 13.5}}}, {"quantity": "activation energy of that mover's dilute flux in the easiest direction less the perfect crystal's, in eV (with the segregation energy counted)", "methods_and_checks": ["r²SCAN forms and saddles in the DFT code, from a learned potential's search, with the other methods as single points on those structures, scaled to their own lattices. They're at 0 K, with one defect in a small periodic cell. Each migration barrier counts from the lowest state in its own cell, so a boundary that binds the mover can have a higher one than the crystal and still carry more. A migration barrier leaves out the cost of forming the defect. Antisites weren't sought beside a guest, while one of the host's own defects stands for any small group that was found with that atom less or more. Too few measurements could be compared to pass or fail our migration barriers in conducting compounds. The mean error of r²SCAN was 1.56 eV for 3 loosely measured activation energies of guests in films of TiN (205% of their size, with all of ours too high). Such measurements disagree widely, and a film may have open gaps between its grains. "], "members": [{"member": "Σ3 (112)[1-10] symmetric tilt boundary", "r²SCAN": -1.18, "PBEsol": -1.1, "RPBE": -1.03}, {"member": "Σ5 (310)[001] symmetric tilt boundary", "r²SCAN": -2.46, "PBEsol": -2.38, "RPBE": -2.14}, {"member": "Σ3 (111)[1-10] symmetric tilt boundary", "r²SCAN": -1.77, "PBEsol": -1.75, "RPBE": -1.58}], "agreement": {"margin": 0.05, "all methods": {"on_each_member's_sign": {"agree": 3, "disagree": 0}, "on_each_pair's_order": {"agree": 3, "disagree": 0}}, "PBEsol against r²SCAN": {"on_each_member's_sign": {"agree": 3, "disagree": 0}, "on_each_pair's_order": {"agree": 3, "disagree": 0}, "mean_difference": 0.06, "mean_absolute_difference_as_percent_of_the_mean_size": 3.3, "mean_absolute_difference_in_changes_between_members_as_percent_of_their_mean_size": 4.7}, "RPBE against r²SCAN": {"on_each_member's_sign": {"agree": 3, "disagree": 0}, "on_each_pair's_order": {"agree": 3, "disagree": 0}, "mean_difference": 0.22, "mean_absolute_difference_as_percent_of_the_mean_size": 12.2, "mean_absolute_difference_in_changes_between_members_as_percent_of_their_mean_size": 13.3}}}]}